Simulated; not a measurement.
{"formula": "Rb4InAsCl12", "space_group": "P4/mmm", "property": "band gap", "method": {"name": "HSE06, without phonons or spin–orbit coupling, but for the values that name the coupling", "program": "dft", "known_error": "In our tests on 31 oxides and halides of Zn, Cd, Ga, In, Ge, Sn or Sb, HSE06's gap was nearly always narrower than the measured one, by 0.55 eV on average."}, "notes": ["Whether the gap is direct is left open, since the calculated cell is nearly 4 copies of a smaller one, whose bands it folds together."], "values": {"band_gap_eV": 1.58, "gap_type": null, "least_direct_gap_eV": null, "band_gap_with_spin_orbit_eV": 1.58}, "structure": {"cell": {"a": 7.097, "c": 9.693}, "sites": [["Rb", "4i", 0, 0.5, 0.2308], ["In", "1a", 0, 0, 0], ["As", "1d", 0.5, 0.5, 0.5], ["Cl", "2g", 0, 0, 0.2633], ["Cl", "2h", 0.5, 0.5, 0.2669], ["Cl", "4j", 0.2498, 0.2498, 0], ["Cl", "4k", 0.2732, 0.2732, 0.5]], "relaxed_in": "r²SCAN+rVV10", "starting_structure": "a guess, made by putting other elements into another crystal's structure, and relaxing or resizing it with learned potentials"}, "ground_state": {"method": "r²SCAN+rVV10", "program": "dft", "energy_above_hull_meV_per_atom": 0, "band_gap_eV": 0.74, "magnetic_order": "none"}, "notes_on_the_results": {"notes": ["Spin–orbit coupling doesn't change the gap in r²SCAN on this structure, and so is taken not to change HSE06's."]}, "run_times": {"this_property": ["HSE06 single point (18 atoms, 32 k-points): 25 s on 16 vCPUs (Intel Xeon).", "r²SCAN single point, 2 runs (18 atoms): 17 s (36 k-points) and 28 s (96 k-points) on 4 vCPUs (Intel Xeon).", "r²SCAN single point with band energies (18 atoms, 54 k-points, bands at 39 k-points): 10 s on 16 vCPUs (Intel Xeon).", "r²SCAN single point with band energies (18 atoms, 54 k-points, bands at 3 k-points): 20 s on 4 vCPUs (Intel Xeon).", "r²SCAN+SOC single point with band energies (18 atoms, 36 k-points, with a search for the band edges over many further k-points): 23 s on 16 vCPUs (Intel Xeon).", "Together these used 20 vCPU-minutes.", "Of these, the runs added for a study of the band edges with spin–orbit coupling (methods run: r²SCAN, r²SCAN+SOC) used 13 vCPU-minutes.", "A calculation may also rest on runs that weren't added for it."]}}